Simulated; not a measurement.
{"formula": "Bi2MgF12", "space_group": "P-1", "property": "orbital make-up of the electronic states", "method": {"name": "r²SCAN+rVV10, with Löwdin's projections of the states", "program": "our DFT code", "known_error": "In our tests on 61 crystals, our DFT code and VASP agreed within 0.05 eV on a centre and 1 point on a share nine times in ten, but another choice of orbitals often changes a share by 10 to 60% of itself, and typically moves a centre by 0.1 eV, or by 0.3 for an early metal's d and 0.7 for a metal's p."}, "notes": ["Our DFT code projects the states on free atoms' orbitals, made orthogonal by Löwdin's method, and our own script averages over energy, so counts and shares are approximate.", "A shell's centre is the mean energy of the middle 80% of its filled states, over all its element's atoms, and its marks are the means around their 10% and 90% points. Its count includes its share of the bonds, so a formally empty shell has one too.", "What a shell has below the lowest energy that is counted, as in the 2s bands of N, O and F, is left out, so its count can be short.", "Energies are from the valence-band top, and states are counted down to −12 eV, or −17 for Bi 6s. A shell may have gaps between its marks, so its centre is a mean and needn't be a level. Weight in a distant band can pull a mark far out, and the centre too.", "The shares of the highest filled and the lowest empty state are means over any states that are degenerate with them. Those within 0.3 eV can differ, since a flatter band nearby can outweigh that state.", "The rest of the states lies in shells that aren't named, such as most elements' outer s, or in no orbital, as between the atoms. Most metals' empty p shells aren't projected on, so their neighbours' counts and shares take in part of that weight.", "These states are calculated without spin–orbit coupling, which would split Bi 6p.", "The remaining notes are on the crystal's structure and ground state.", "The gap of a halide in r²SCAN+rVV10 is typically 25 to 35% too narrow, by our tests."], "caution": "The crystal's structure or ground state is in some doubt; see the notes after the results.", "structure": {"cell": {"a": 4.993, "b": 5.431, "c": 8.578, "alpha": 74.06, "beta": 89.55, "gamma": 63.44}, "sites": [["Bi", "2i", 0.2657, 0.5171, 0.7271], ["Mg", "1a", 0, 0, 0], ["F", "2i", -0.0012, 0.7433, 0.8737], ["F", "2i", 0.0507, 0.2481, 0.4617], ["F", "2i", 0.0633, 0.2571, 0.8044], ["F", "2i", 0.4433, 0.7539, 0.0599], ["F", "2i", 0.4455, 0.7507, 0.3805], ["F", "2i", 0.4688, 0.759, 0.7126]], "relaxed_in": "r²SCAN+rVV10", "starting_structure": "a guess, made by putting other elements into another crystal's structure, and relaxing or resizing it with learned potentials"}, "values": {"filled_shells": {"Bi 6s": {"electrons_per_atom": 0.9, "centre_eV": -7.75, "lower_mark_eV": -7.8, "upper_mark_eV": -7.4}, "Bi 6p": {"electrons_per_atom": 0.8, "centre_eV": -3.24, "lower_mark_eV": -3.8, "upper_mark_eV": -1.5}, "F 2p": {"electrons_per_atom": 5.6, "centre_eV": -1.39, "lower_mark_eV": -3.6, "upper_mark_eV": -0.2}}, "shares_within_0.3_eV_of_the_valence_band_top_percent": {"F 2p": 99, "the rest": 1}, "shares_within_0.3_eV_of_the_conduction_band_bottom_percent": {"F 2p": 51, "Bi 6s": 39, "Bi 6p": 1, "the rest": 10}, "shares_of_the_highest_filled_state_percent": {"F 2p": 99, "the rest": 1}, "shares_of_the_lowest_empty_state_percent": {"F 2p": 49, "Bi 6s": 38, "the rest": 13}}, "ground_state": {"method": "r²SCAN+rVV10", "program": "our DFT code", "energy_above_hull_meV_per_atom": 0, "magnetic_order": "none"}, "notes_on_the_results": {"notes": ["The remaining notes are on the crystal's structure and ground state.", "Learned potentials relaxed some other structures of this formula and put them higher, and DFT didn't calculate them, so one may still be lower."]}, "run_times": {"this_property": ["Our DFT code, r²SCAN+rVV10 single point with density of states (15 atoms, 108 k-points, 1,092-point k-mesh for the density of states): 56 s on 16 vCPUs (AMD EPYC)."]}}